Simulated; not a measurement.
{"formula": "FrHI4", "space_group": "P-1", "property": "Bader charges", "method": {"name": "r²SCAN+rVV10, with Bader's analysis of the density", "program": "our DFT code", "known_error": "In our tests on over 100 crystals, our DFT code's and VASP's mean charges of an element differed by 0.01 e in the median, and by about 0.3 e at most, in perchlorates, where our DFT code's match a calculation with all the electrons."}, "notes": ["Sites are numbered by element in the order of the structure's list, and are given only where an element's atoms differ by 0.05 e or more.", "A Bader charge is not an oxidation state: in a salt it's usually smaller, and in an alloy it also counts how the atoms share the space.", "Our own script averages the atoms' charges, and gives any maximum of the density on a bond between two like atoms of a non-metal or metalloid to those atoms.", "The values leave out spin–orbit coupling.", "The remaining notes are on the crystal's structure and ground state.", "Nearly all the compounds of Fr from which the hull is built are copies of like elements' compounds, so a missing competing phase is likelier than usual.", "The gap of a halide in r²SCAN+rVV10 is typically 25 to 35% too narrow, by our tests.", "With spin–orbit coupling a gap in r²SCAN+rVV10 is usually too narrow, so it needn't be nearer the real one than the gap without."], "caution": "The crystal's structure or ground state is in some doubt; see the notes after the results.", "structure": {"cell": {"a": 7.774, "b": 8.004, "c": 9.114, "alpha": 114.19, "beta": 106.08, "gamma": 90.77}, "sites": [["Fr", "2i", 0.2523, 0.2085, 0.4003], ["H", "2i", 0.2839, 0.2292, 0.9032], ["I", "2i", 0.0919, 0.239, 0.9553], ["I", "2i", 0.3175, 0.7315, 0.8037], ["I", "2i", 0.1963, 0.723, 0.4674], ["I", "2i", 0.4392, 0.753, 0.1489]], "relaxed_in": "r²SCAN+rVV10", "starting_structure": "a guess, made by putting other elements into another crystal's structure, with its cell estimated from like compounds, by learned potentials and a fit to DFT's volumes"}, "values": {"mean_charges_e": {"Fr": 0.84, "H": 0.02, "I": -0.22}, "charges_of_unlike_sites_e": {"I1": -0.12, "I2": -0.03, "I3": -0.37, "I4": -0.34}, "mean_basin_volumes_Å3": {"Fr": 45.3, "H": 6.3, "I": 48.5}}, "ground_state": {"method": "r²SCAN+rVV10", "program": "our DFT code", "energy_above_hull_meV_per_atom": 17, "magnetic_order": "none"}, "notes_on_the_results": {"notes": ["The remaining notes are on the crystal's structure and ground state.", "The crystal's relaxation moved far from the starting structure."]}, "run_times": {"this_property": ["Our DFT code, r²SCAN+rVV10 single point with Bader charges (12 atoms, 80 k-points): 27 s on 16 vCPUs (Intel Xeon)."]}}